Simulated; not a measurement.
{"formula": "Ti4NbMn", "space_group": "C2/m", "property": "magnetic ground state among collinear orders", "method": {"name": "r²SCAN", "program": "dft", "known_error": "On metals of V to Ni other than oxides and halides in our tests, it told rightly whether a magnet has a net moment or is an antiferromagnet in 82 of 96, made strong magnets' net moments 14% too large on average, and gave moments to 13 of 22 that have no magnetic order. Its competing phases and elements may have used any of our builds. Put on one zero, their energies agreed within 0.13 meV per atom in nine of ten, but about one magnetic run in fifty ended in another state."}, "structure": {"cell": {"a": 9.399, "b": 4.455, "c": 5.493, "beta": 124.09}, "sites": [["Ti", "4i", 0.2971, 0, 0.6577], ["Ti", "4i", 0.3516, 0, 0.1955], ["Nb", "2a", 0, 0, 0], ["Mn", "2c", 0, 0, 0.5]], "relaxed_in": "r²SCAN", "starting_structure": "a guess, made by putting other elements into a known structure and scaling its cell"}, "values": {"magnetic_order": "none", "kind_of_order_is_decided_in_this_method": true, "net_moment_μB_per_formula_unit": 0.0}, "ground_state": {"method": "r²SCAN", "program": "dft", "energy_above_hull_meV_per_atom": 52}, "notes_on_the_results": {"notes": ["This is the lowest state found from six collinear starts. With the two compared states relaxed and with the full k-points, this state lies 108 meV per Mn below the state whose large Mn spins are parallel."]}}